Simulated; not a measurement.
{"series": "Reactions with N2H4 in the gas: addition, by its H–NH2NH, at a precursor's O", "what_changes": "the precursor, which may be a fragment of one or the product of its earlier exchanges, and may never have been made", "about": "These values are gathered from the members' own records, and the series may have further members that aren't given here. A pair of members is compared in the methods that have both. The methods disagree on it if two put it in opposite orders, each by more than any stated margin, and it's otherwise too close to tell if one is within that margin. Signs are counted likewise. A percentage is null where the mean size is within the margin. Agreement between methods doesn't show that they're right.", "quantities": [{"quantity": "the reaction's enthalpy at 298 K, in kJ/mol", "methods_and_checks": ["Single points in def2-TZVPD in PySCF, on ωB97X-D3(BJ) structures (or in a few cases ωB97X-V's) that the learned potential OrbMol-v2 proposed, with harmonic thermal terms. Each is one reaction of free molecules in the gas, which was listed by rule, and the pair may react faster in another way. Against measurements on small molecules, ωB97M-V missed three of our five marks. Its reaction enthalpies are off by 7 kJ/mol on average (8%) in 27 cases with no transition metal, which passed, and by 20 (24%) in 14 with one, which missed. Its 16 rates of abstraction are off threefold on average, which passed. Its 12 other rates are off twentyfold, and their changes between like cases by 106%, which missed. The worst are its only two of transition metals: Ti(NMe2)4 with NH3 is ten million times too slow, for no known reason, and Fe(CO)4 with H2, which changes spin, 20,000 times too fast. Its 20 activation energies are off by 7 kJ/mol (42%), which missed. In that order CCSD(T), which lacks that Ti case, is off by 6%, 16%, elevenfold, eightfold and 21%. Four more cases have no calculated rate. Nearly all the rates are of silanes and germanes, and none is of Mo, W, Ru, Rh or Ir, nor of an exchange between centres, a silylation, an addition to an oxo or a transfer of O."], "members": [{"member": "CrO2Cl2 + N2H4 → CrO(NH2NH)(OH)Cl2", "note": "Its own record has doubts.", "ωB97M-V": -135.3, "PW6B95-D3(BJ)": -130.5, "PBE0-D3(BJ)": -132.3, "r²SCAN-D4": -92.3}, {"member": "MoO2(acac)2 + N2H4 → MoO(NH2NH)(acac)2(OH) (acac is acetylacetonate, C5H7O2)", "note": "Its own record has doubts.", "ωB97M-V": -12.9, "PW6B95-D3(BJ)": -9.3, "PBE0-D3(BJ)": -15.0, "r²SCAN-D4": -17.6}, {"member": "MoO2Br2 + N2H4 → MoO(NH2NH)(OH)Br2", "note": "Its own record has doubts.", "ωB97M-V": -46.7, "PW6B95-D3(BJ)": -48.0, "PBE0-D3(BJ)": -51.9, "r²SCAN-D4": -50.3}, {"member": "MoO2Cl2 + N2H4 → MoO(NH2NH)(OH)Cl2", "note": "Its own record has doubts.", "ωB97M-V": -45.0, "PW6B95-D3(BJ)": -45.1, "PBE0-D3(BJ)": -48.3, "r²SCAN-D4": -48.1}, {"member": "MoO2F2 + N2H4 → MoO(NH2NH)(OH)F2", "note": "Its own record has doubts.", "ωB97M-V": -52.4, "PW6B95-D3(BJ)": -56.6, "PBE0-D3(BJ)": -58.4, "r²SCAN-D4": -65.7}, {"member": "MoO2I2 + N2H4 → MoO(NH2NH)(OH)I2", "note": "Its own record has doubts.", "ωB97M-V": -50.6, "PW6B95-D3(BJ)": -50.1, "PBE0-D3(BJ)": -54.6, "r²SCAN-D4": -49.7}, {"member": "MoOCl3 + N2H4 → Mo(NH2NH)(OH)Cl3", "note": "Its own record has doubts.", "ωB97M-V": -47.3, "PW6B95-D3(BJ)": -49.9, "PBE0-D3(BJ)": -54.9, "r²SCAN-D4": -56.4}, {"member": "MoOCl4 + N2H4 → Mo(NH2NH)(OH)Cl4", "note": "Its own record has doubts.", "ωB97M-V": -22.8, "PW6B95-D3(BJ)": -27.0, "PBE0-D3(BJ)": -25.7, "r²SCAN-D4": -32.8}, {"member": "MoOF4 + N2H4 → Mo(NH2NH)(OH)F4", "note": "Its own record has doubts.", "ωB97M-V": -10.3, "PW6B95-D3(BJ)": -17.5, "PBE0-D3(BJ)": -14.8, "r²SCAN-D4": -28.8}, {"member": "OsO4 + N2H4 → OsO3(NH2NH)(OH)", "note": "Its own record has doubts.", "ωB97M-V": 53.4, "PW6B95-D3(BJ)": 43.0, "PBE0-D3(BJ)": 38.5, "r²SCAN-D4": 28.2}, {"member": "RuO4 + N2H4 → RuO3(NH2NH)(OH)", "note": "Its own record has doubts.", "ωB97M-V": 9.0, "PW6B95-D3(BJ)": -8.4, "PBE0-D3(BJ)": -4.9, "r²SCAN-D4": -14.0}, {"member": "RuOF4 + N2H4 → Ru(NH2NH)(OH)F4 (Ru(NH2NH)(OH)F4 as a triplet)", "note": "Its own record has doubts.", "ωB97M-V": -200.5, "PW6B95-D3(BJ)": -205.8, "PBE0-D3(BJ)": -213.6, "r²SCAN-D4": -217.8}, {"member": "VOCl3 + N2H4 → V(NH2NH)(OH)Cl3", "note": "Its own record has doubts.", "ωB97M-V": 35.8, "PW6B95-D3(BJ)": 26.7, "PBE0-D3(BJ)": 26.8, "r²SCAN-D4": 20.7}, {"member": "WO2Cl2 + N2H4 → WO(NH2NH)(OH)Cl2", "note": "Its own record has doubts.", "ωB97M-V": -64.3, "PW6B95-D3(BJ)": -65.2, "PBE0-D3(BJ)": -68.4, "r²SCAN-D4": -67.2}, {"member": "WOCl4 + N2H4 → W(NH2NH)(OH)Cl4", "note": "Its own record has doubts.", "ωB97M-V": -35.3, "PW6B95-D3(BJ)": -37.2, "PBE0-D3(BJ)": -38.4, "r²SCAN-D4": -42.4}, {"member": "WOF4 + N2H4 → W(NH2NH)(OH)F4", "note": "Its own record has doubts.", "ωB97M-V": -33.9, "PW6B95-D3(BJ)": -36.9, "PBE0-D3(BJ)": -36.3, "r²SCAN-D4": -44.6}], "agreement": {"margin": 4.0, "all methods": {"on_each_member's_sign": {"agree": 15, "disagree": 1}, "on_each_pair's_order": {"agree": 106, "disagree": 0, "too_close_to_tell": 14}}, "PW6B95-D3(BJ) against ωB97M-V": {"on_each_member's_sign": {"agree": 15, "disagree": 1}, "on_each_pair's_order": {"agree": 111, "disagree": 0, "too_close_to_tell": 9}, "mean_difference": -3.67, "mean_absolute_difference_as_percent_of_the_mean_size": 8.9, "mean_absolute_difference_in_changes_between_members_as_percent_of_their_mean_size": 9.6}, "PBE0-D3(BJ) against ωB97M-V": {"on_each_member's_sign": {"agree": 15, "disagree": 1}, "on_each_pair's_order": {"agree": 111, "disagree": 0, "too_close_to_tell": 9}, "mean_difference": -5.82, "mean_absolute_difference_as_percent_of_the_mean_size": 11.6, "mean_absolute_difference_in_changes_between_members_as_percent_of_their_mean_size": 8.4}, "r²SCAN-D4 against ωB97M-V": {"on_each_member's_sign": {"agree": 15, "disagree": 1}, "on_each_pair's_order": {"agree": 107, "disagree": 0, "too_close_to_tell": 13}, "mean_difference": -7.48, "mean_absolute_difference_as_percent_of_the_mean_size": 24.3, "mean_absolute_difference_in_changes_between_members_as_percent_of_their_mean_size": 23.1}}}, {"quantity": "the enthalpy of the fastest path's highest saddle over the free reactants at 298 K, in kJ/mol", "methods_and_checks": ["Single points in def2-TZVPD in PySCF, on ωB97X-D3(BJ) structures (or in a few cases ωB97X-V's) that the learned potential OrbMol-v2 proposed, with harmonic thermal terms. Each is one reaction of free molecules in the gas, which was listed by rule, and the pair may react faster in another way. Against measurements on small molecules, ωB97M-V missed three of our five marks. Its reaction enthalpies are off by 7 kJ/mol on average (8%) in 27 cases with no transition metal, which passed, and by 20 (24%) in 14 with one, which missed. Its 16 rates of abstraction are off threefold on average, which passed. Its 12 other rates are off twentyfold, and their changes between like cases by 106%, which missed. The worst are its only two of transition metals: Ti(NMe2)4 with NH3 is ten million times too slow, for no known reason, and Fe(CO)4 with H2, which changes spin, 20,000 times too fast. Its 20 activation energies are off by 7 kJ/mol (42%), which missed. In that order CCSD(T), which lacks that Ti case, is off by 6%, 16%, elevenfold, eightfold and 21%. Four more cases have no calculated rate. Nearly all the rates are of silanes and germanes, and none is of Mo, W, Ru, Rh or Ir, nor of an exchange between centres, a silylation, an addition to an oxo or a transfer of O."], "members": [{"member": "MoO2(acac)2 + N2H4 → MoO(NH2NH)(acac)2(OH) (acac is acetylacetonate, C5H7O2)", "note": "Its own record has doubts.", "ωB97M-V": 108.7, "PW6B95-D3(BJ)": 106.4, "PBE0-D3(BJ)": 98.2, "r²SCAN-D4": 77.3}, {"member": "MoO2Br2 + N2H4 → MoO(NH2NH)(OH)Br2", "note": "Its own record has doubts.", "ωB97M-V": 59.7, "PW6B95-D3(BJ)": 53.6, "PBE0-D3(BJ)": 46.1, "r²SCAN-D4": 38.7}, {"member": "MoO2Cl2 + N2H4 → MoO(NH2NH)(OH)Cl2", "note": "Its own record has doubts.", "ωB97M-V": 62.4, "PW6B95-D3(BJ)": 56.9, "PBE0-D3(BJ)": 49.1, "r²SCAN-D4": 39.7}, {"member": "MoO2F2 + N2H4 → MoO(NH2NH)(OH)F2", "note": "Its own record has doubts.", "ωB97M-V": 55.6, "PW6B95-D3(BJ)": 51.7, "PBE0-D3(BJ)": 44.9, "r²SCAN-D4": 31.1}, {"member": "MoO2I2 + N2H4 → MoO(NH2NH)(OH)I2", "note": "Its own record has doubts.", "ωB97M-V": 55.2, "PW6B95-D3(BJ)": 49.1, "PBE0-D3(BJ)": 41.7, "r²SCAN-D4": 37.5}, {"member": "MoOCl3 + N2H4 → Mo(NH2NH)(OH)Cl3", "note": "Its own record has doubts.", "ωB97M-V": 45.6, "PW6B95-D3(BJ)": 38.0, "PBE0-D3(BJ)": 27.9, "r²SCAN-D4": 20.2}, {"member": "MoOCl4 + N2H4 → Mo(NH2NH)(OH)Cl4", "note": "Its own record has doubts.", "ωB97M-V": 41.2, "PW6B95-D3(BJ)": 37.9, "PBE0-D3(BJ)": 33.3, "r²SCAN-D4": 25.4}, {"member": "MoOF4 + N2H4 → Mo(NH2NH)(OH)F4", "note": "Its own record has doubts.", "ωB97M-V": 63.1, "PW6B95-D3(BJ)": 51.0, "PBE0-D3(BJ)": 48.1, "r²SCAN-D4": 31.2}, {"member": "OsO4 + N2H4 → OsO3(NH2NH)(OH)", "note": "Its own record has doubts.", "ωB97M-V": 106.7, "PW6B95-D3(BJ)": 96.4, "PBE0-D3(BJ)": 85.6, "r²SCAN-D4": 71.2}, {"member": "RuOF4 + N2H4 → Ru(NH2NH)(OH)F4 (Ru(NH2NH)(OH)F4 as a triplet)", "note": "Its own record has doubts.", "ωB97M-V": -8.5, "PW6B95-D3(BJ)": -13.4, "PBE0-D3(BJ)": -10.5, "r²SCAN-D4": -2.3}, {"member": "VOCl3 + N2H4 → V(NH2NH)(OH)Cl3", "note": "Its own record has doubts.", "ωB97M-V": 95.4, "PW6B95-D3(BJ)": 80.6, "PBE0-D3(BJ)": 74.8, "r²SCAN-D4": 60.2}, {"member": "WO2Cl2 + N2H4 → WO(NH2NH)(OH)Cl2", "note": "Its own record has doubts.", "ωB97M-V": 37.2, "PW6B95-D3(BJ)": 35.0, "PBE0-D3(BJ)": 27.7, "r²SCAN-D4": 21.9}, {"member": "WOCl4 + N2H4 → W(NH2NH)(OH)Cl4", "note": "Its own record has doubts.", "ωB97M-V": 38.5, "PW6B95-D3(BJ)": 36.0, "PBE0-D3(BJ)": 30.4, "r²SCAN-D4": 25.3}, {"member": "WOF4 + N2H4 → W(NH2NH)(OH)F4", "note": "Its own record has doubts.", "ωB97M-V": 41.0, "PW6B95-D3(BJ)": 33.2, "PBE0-D3(BJ)": 29.6, "r²SCAN-D4": 17.9}], "agreement": {"margin": 4.0, "all methods": {"on_each_member's_sign": {"agree": 13, "disagree": 0, "too_close_to_tell": 1}, "on_each_pair's_order": {"agree": 71, "disagree": 3, "too_close_to_tell": 17}}, "PW6B95-D3(BJ) against ωB97M-V": {"on_each_member's_sign": {"agree": 14, "disagree": 0}, "on_each_pair's_order": {"agree": 74, "disagree": 0, "too_close_to_tell": 17}, "mean_difference": -6.39, "mean_absolute_difference_as_percent_of_the_mean_size": 10.9, "mean_absolute_difference_in_changes_between_members_as_percent_of_their_mean_size": 12.8}, "PBE0-D3(BJ) against ωB97M-V": {"on_each_member's_sign": {"agree": 14, "disagree": 0}, "on_each_pair's_order": {"agree": 74, "disagree": 1, "too_close_to_tell": 16}, "mean_difference": -12.5, "mean_absolute_difference_as_percent_of_the_mean_size": 21.4, "mean_absolute_difference_in_changes_between_members_as_percent_of_their_mean_size": 17.4}, "r²SCAN-D4 against ωB97M-V": {"on_each_member's_sign": {"agree": 13, "disagree": 0, "too_close_to_tell": 1}, "on_each_pair's_order": {"agree": 72, "disagree": 3, "too_close_to_tell": 16}, "mean_difference": -21.9, "mean_absolute_difference_as_percent_of_the_mean_size": 38.9, "mean_absolute_difference_in_changes_between_members_as_percent_of_their_mean_size": 35.2}}}]}